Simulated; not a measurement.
{"material": "Cmc2₁ K₂S₃(010) on Fm-3m SrO(100)", "family": "junctions of semiconductors and insulators", "design": {"substrate": "SrO", "film": "K2S3", "fit": 1}, "method": "One abrupt interface between two stoichiometric slabs in vacuum, at 0 K, with the film strained to the substrate. Indices are on the axes of each space group's standard setting. Each crystal was relaxed beforehand in r²SCAN+rVV10 in VASP. The learned potential PET-MAD ranked its faces and endings, and with D3 chose the arrangement, and but for magnetic metals and some other magnets set the film's thinning and inner displacements and each slab's far face, which DFT holds as they are. r²SCAN+rVV10 in our DFT code (PAW, 480 eV, dipole correction) relaxed up to 6 Å on each side of the interface, and the same atoms of each slab alone, for up to three pairs of endings. The values are those of the pair with the highest work of separation less the cost of its two cuts, which is the potential's less what the bare slabs gain in DFT. Band edges are those of the unstrained bulk crystals in HSE06, plus any spin–orbit shift from r²SCAN in VASP, lined up by the atoms' potentials in each slab's middle, and followed to the interface along any field there.", "check_against_measurements": {"summary": "The valence offsets were compared with published measurements on 103 pairs, whatever face was measured, and the conduction offsets on 40, many of them derived from measured gaps. They were 0.91 and 0.93 eV off (root mean square). Half of the valence offsets were within 0.38 eV, but 19 missed by over 1 eV, and the worst by 3.9 eV. Sorted afterwards, those with a face that is said to be made neutral by a partly filled plane, or with a warning of a field, did no better than predicting no change, and those with a gap of over 6 eV were about 1.2 eV off. The work and the dipole are unchecked. About a fifth of the library was added after this comparison: most of its magnets, ordered alloys and semimetals, every crystal of over 24 atoms, and those with Pr, Nd or a noble gas.", "properties": {"valence offset": {"bar": "missed, with a mean error in a change of 0.92 eV, against a bar of 0.35 and 1.76 for predicting no change", "least_change_taken_as_resolved": "0.95 eV"}, "conduction offset": {"bar": "missed, with a mean error in a change of 0.70 eV, against a bar of 0.35 and 1.42 for predicting no change", "least_change_taken_as_resolved": "0.95 eV"}}}, "known_limit": "Our DFT code often warns that a k-mesh, which is shifted off Γ, lacks the crystal's symmetry. For 107 bulk crystals with that warning, the HSE06 gaps were within 0.1 eV of VASP's. Its effect on the slabs is untested.", "warnings": ["Nothing tests how far the two crystals would react in time, or whether this interface could be grown. Other faces, endings or oxygen contents can give very different values."], "substrate": {"formula": "SrO", "space_group": "Fm-3m", "lattice_lengths_A": [5.149, 5.149, 5.149], "face": "(100)", "cells_in_the_ending": 1, "outer_planes_before_relaxing": "SrO, SrO at 2.6 Å", "on_the_relaxed_bare_face": "each element's outermost atom lies at a depth of 0.0 Å for Sr and 0.1 Å for O", "hse06_gap_eV": 4.77, "r2scan_rvv10_gap_without_spin_orbit_coupling_eV": 3.75, "spin_orbit_coupling_included": true, "bare_ionisation_energy_eV": 4.81, "bare_electron_affinity_eV": 0.04}, "film": {"formula": "K2S3", "space_group": "Cmc2_1", "lattice_lengths_A": [7.272, 9.871, 7.346], "face": "(010)", "cells_in_the_ending": 1, "outer_planes_before_relaxing": "K, K at 0.3 Å, S₂ at 0.8 Å, S at 1.3 Å", "on_the_relaxed_bare_face": "each element's outermost atom lies at a depth of 0.0 Å for K and 0.6 Å for S", "note": "The lattice lengths are the unstrained crystal's, and the bare levels the strained film's.", "hse06_gap_eV": 2.37, "r2scan_rvv10_gap_without_spin_orbit_coupling_eV": 1.57, "spin_orbit_coupling_included": false, "bare_ionisation_energy_eV": 3.64, "bare_electron_affinity_eV": 1.28}, "fit": "1 cell of K₂S₃(010) on 4 of SrO(100), with [001] along [011], in 53.0 Å² and 96 atoms; the film is strained by +0.1% and −0.9% in the plane and +0.5% along its normal", "values": {"valence_offset_eV": 0.75, "conduction_offset_eV": -1.66, "work_of_separation_J_per_m2": 0.45, "shortest_distance_across_A": 2.69, "interface_dipole_eV": -0.41, "alignment": "straddling (type I), with the lower conduction edge in K₂S₃ and the higher valence edge in K₂S₃"}, "standard_errors": {}, "definitions": {"valence_offset_eV": "The film's valence edge less the substrate's.", "conduction_offset_eV": "The film's conduction edge less the substrate's.", "work_of_separation_J_per_m2": "The energy to part the interface into two relaxed slabs, with the film still strained.", "shortest_distance_across_A": "The shortest distance between an atom of the substrate and one of the film.", "interface_dipole_eV": "How far joining raises the film's levels against the substrate's, from where a common vacuum level puts them."}, "search": ["the learned potential PET-MAD, with D3's dispersion, relaxed 32 placings of 2 pairs of endings, and has a work of separation of 0.53 J/m² for this one", "SrO ends, before relaxing and in one cell of its face, in SrO, SrO at 2.6 Å", "K₂S₃ ends, before relaxing and in one cell of its face, in K, K at 0.3 Å, S₂ at 0.8 Å, S at 1.3 Å"], "other_endings": ["in the same DFT with K₂S₃ ending in S, S₂ at 0.5 Å, K₂ at 1.1 Å, K₂ at 2.9 Å, which ranks 0.08 J/m² behind: valence offset −0.11 eV, conduction offset −2.52 eV, dipole +0.49 eV and work of separation 0.38 J/m², with a bare ionisation energy of 5.41 eV for K₂S₃ and K–O nearest across (its joined cell's furthest atom, of K, moved 0.51 Å)"], "bonding": "shortest distance across 2.69 Å (K–O, the film's atom first); contacts within 1.17 times their covalent radii and 0.7 Å of both atoms' shortest: K–O 3.8 per nm² at 2.69–2.75 Å, K–Sr 3.8 per nm² at 3.38–3.39 Å, S–Sr 3.8 per nm² at 3.40 Å", "structure": {"cell_A": [[7.282, 0.0, 0.0], [0.0, 7.282, 0.0], [0.0, 0.0, 50.4]], "symbols": "Sr O Sr O Sr O Sr O Sr O Sr O Sr O Sr O Sr O Sr O Sr O Sr O Sr O Sr O Sr O Sr O Sr O Sr O Sr O Sr O Sr O Sr O Sr O Sr O Sr O Sr O Sr O Sr O K K S S S S S S K K K K S S S S S S K K K K S S S S S S K K K K S S S S S S K K", "substrate_atoms": 56, "positions_from_the_learned_potential_A": [[7.28, 0.0, 7.24], [1.82, 1.82, 7.31], [1.82, 1.82, 9.79], [7.28, 0.0, 9.79], [0.0, 0.0, 12.37], [1.82, 1.82, 12.37], [1.82, 1.82, 14.94], [0.0, 0.0, 14.94], [0.0, 0.0, 17.52], [1.82, 1.82, 17.52], [1.82, 1.82, 20.05], [7.27, 7.27, 20.1], [0.08, 7.26, 22.66], [1.8, 1.82, 22.43], [7.28, 3.64, 7.24], [1.82, 5.46, 7.31], [1.82, 5.46, 9.79], [7.28, 3.64, 9.79], [-0.0, 3.64, 12.37], [1.82, 5.46, 12.37], [1.82, 5.46, 14.94], [-0.0, 3.64, 14.94], [-0.0, 3.64, 17.52], [1.82, 5.46, 17.52], [1.83, 5.46, 20.07], [7.27, 3.66, 20.1], [0.08, 3.66, 22.66], [1.85, 5.46, 22.47], [3.64, 0.0, 7.24], [5.46, 1.82, 7.31], [5.46, 1.82, 9.79], [3.64, 0.0, 9.79], [3.64, -0.0, 12.37], [5.46, 1.82, 12.37], [5.46, 1.82, 14.94], [3.64, -0.0, 14.94], [3.64, -0.0, 17.52], [5.46, 1.82, 17.52], [5.47, 1.82, 20.15], [3.66, 0.01, 20.1], [3.56, 0.05, 22.69], [5.53, 1.82, 22.7], [3.64, 3.64, 7.24], [5.46, 5.46, 7.31], [5.46, 5.46, 9.79], [3.64, 3.64, 9.79], [3.64, 3.64, 12.37], [5.46, 5.46, 12.37], [5.46, 5.46, 14.94], [3.64, 3.64, 14.94], [3.64, 3.64, 17.52], [5.46, 5.46, 17.52], [5.45, 5.46, 20.15], [3.66, 3.63, 20.1], [3.56, 3.58, 22.69], [5.44, 5.46, 22.74], [0.78, 5.42, 43.16], [3.08, 1.78, 43.01], [5.73, 3.45, 42.57], [5.74, 0.11, 42.56], [6.91, 1.79, 42.14], [3.26, 5.42, 41.19], [2.09, 3.75, 40.75], [2.08, 7.1, 40.75], [6.5, 5.41, 40.16], [4.63, 1.77, 39.89], [0.93, 1.79, 38.4], [2.92, 5.43, 38.11], [5.75, 7.09, 37.57], [5.69, 3.75, 37.56], [6.9, 5.4, 37.12], [3.26, 1.75, 36.22], [2.04, 0.11, 35.77], [2.12, 3.45, 35.77], [6.56, 1.79, 35.23], [4.57, 5.43, 34.93], [0.93, 5.43, 33.44], [2.92, 1.79, 33.15], [5.75, 3.45, 32.61], [5.69, 0.11, 32.6], [6.9, 1.76, 32.16], [3.26, 5.4, 31.25], [2.04, 3.75, 30.81], [2.12, 7.09, 30.81], [6.56, 5.43, 30.27], [4.59, 1.8, 30.06], [1.0, 1.77, 28.4], [2.79, 5.42, 28.17], [5.7, 7.12, 27.71], [5.71, 3.76, 27.7], [6.87, 5.44, 27.22], [3.06, 1.81, 25.91], [1.92, 0.09, 25.59], [1.92, 3.52, 25.58], [6.31, 1.8, 25.4], [4.53, 5.45, 25.33]], "relaxed_positions_A": [[7.28, 0.0, 7.24], [1.82, 1.82, 7.31], [1.82, 1.82, 9.79], [7.28, 0.0, 9.79], [0.0, 0.0, 12.37], [1.82, 1.82, 12.37], [1.82, 1.82, 14.94], [0.0, 0.0, 14.94], [0.0, 0.0, 17.52], [1.82, 1.82, 17.52], [1.82, 1.82, 20.04], [7.27, 7.27, 20.11], [0.08, 7.25, 22.63], [1.8, 1.82, 22.43], [7.28, 3.64, 7.24], [1.82, 5.46, 7.31], [1.82, 5.46, 9.79], [7.28, 3.64, 9.79], [0.0, 3.64, 12.37], [1.82, 5.46, 12.37], [1.82, 5.46, 14.94], [0.0, 3.64, 14.94], [0.0, 3.64, 17.52], [1.82, 5.46, 17.52], [1.83, 5.46, 20.05], [7.27, 3.65, 20.11], [0.08, 3.66, 22.63], [1.85, 5.46, 22.46], [3.64, 0.0, 7.24], [5.46, 1.82, 7.31], [5.46, 1.82, 9.79], [3.64, 0.0, 9.79], [3.64, 0.0, 12.37], [5.46, 1.82, 12.37], [5.46, 1.82, 14.94], [3.64, 0.0, 14.94], [3.64, 0.0, 17.52], [5.46, 1.82, 17.52], [5.47, 1.82, 20.12], [3.66, 0.01, 20.12], [3.56, 0.04, 22.66], [5.52, 1.82, 22.73], [3.64, 3.64, 7.24], [5.46, 5.46, 7.31], [5.46, 5.46, 9.79], [3.64, 3.64, 9.79], [3.64, 3.64, 12.37], [5.46, 5.46, 12.37], [5.46, 5.46, 14.94], [3.64, 3.64, 14.94], [3.64, 3.64, 17.52], [5.46, 5.46, 17.52], [5.45, 5.46, 20.13], [3.66, 3.63, 20.12], [3.56, 3.59, 22.65], [5.44, 5.46, 22.76], [0.74, 5.44, 43.19], [3.04, 1.8, 43.04], [5.69, 3.47, 42.6], [5.7, 0.13, 42.59], [6.87, 1.81, 42.17], [3.22, 5.44, 41.22], [2.05, 3.77, 40.78], [2.04, 7.12, 40.78], [6.46, 5.43, 40.19], [4.59, 1.79, 39.92], [0.89, 1.81, 38.43], [2.88, 5.45, 38.14], [5.71, 7.11, 37.6], [5.65, 3.77, 37.59], [6.86, 5.42, 37.15], [3.22, 1.77, 36.25], [2.0, 0.13, 35.8], [2.08, 3.47, 35.8], [6.52, 1.81, 35.26], [4.53, 5.45, 34.96], [0.89, 5.45, 33.47], [2.88, 1.81, 33.18], [5.71, 3.47, 32.64], [5.65, 0.13, 32.63], [6.86, 1.78, 32.19], [3.22, 5.42, 31.28], [2.0, 3.77, 30.84], [2.08, 7.11, 30.84], [6.52, 5.45, 30.29], [4.55, 1.82, 30.05], [0.97, 1.79, 28.37], [2.79, 5.44, 28.17], [5.67, 7.12, 27.74], [5.68, 3.77, 27.74], [6.86, 5.45, 27.27], [3.07, 1.81, 26.01], [1.93, 0.09, 25.63], [1.93, 3.52, 25.63], [6.29, 1.81, 25.36], [4.55, 5.45, 25.3]], "largest_force_eV_per_A": 0.049}, "run_times": ["structure search with the learned potential PET-MAD and D3 (96 atoms): 158 s on 16 vCPUs (AMD EPYC).", "r²SCAN+rVV10 potentials and edges of a bulk crystal in our DFT code, 2 runs (2 to 10 atoms): 6 s each on 16 vCPUs (AMD EPYC, Intel Xeon).", "HSE06 band edges of a bulk crystal in our DFT code, 2 runs (2 to 10 atoms): 6 to 12 s each on 16 vCPUs (AMD EPYC, Intel Xeon).", "r²SCAN+rVV10 relaxation of a slab in our DFT code, 5 runs (40 to 96 atoms): 28 to 302 s each on 16 vCPUs (AMD EPYC).", "r²SCAN+rVV10 single point of a slab in our DFT code, 5 runs (40 to 96 atoms): 18 to 243 s each on 16 vCPUs (AMD EPYC)."]}